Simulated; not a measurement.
{"formula": "AuGa5Te8", "space_group": "C2", "property": "effective masses", "method": {"name": "r²SCAN+rVV10 without spin–orbit coupling or phonons, as the bare bands' conductivity masses, averaged over each edge's carriers at 300 K", "program": "The DFT code and BoltzTraP2 26.3.1"}, "notes": ["A carrier's mass is the harmonic mean over directions.", "The distance to the next band is the least at one k-point, among the states within 0.1 eV of the edge.", "Spin–orbit coupling on its heavy atoms can change the masses markedly.", "The remaining notes are on the crystal's structure and ground state.", "The ground state's two gaps alone don't show whether spin–orbit coupling has inverted the bands.", "Without spin–orbit coupling, a narrow gap in r²SCAN+rVV10 of a compound of Sb, Te, Hg or Tl can be too wide as well as too narrow.", "With spin–orbit coupling a gap in r²SCAN+rVV10 is usually too narrow, unless the bands are inverted, so it needn't be nearer the real one than the gap without."], "caution": "Some of these results are doubtful; see the notes after them.", "values": {"electron_mass_mₑ": 0.18, "electron_masses_by_direction_mₑ": {"along c": 0.13, "along a": 0.2, "along b": 0.23}, "electron_density_of_states_mass_mₑ": 0.17, "effective_density_of_conduction_states_at_300_K_per_cm3": 1.7e+18, "conduction_bottom_at": "Γ", "distance_to_the_next_conduction_band_eV": 0.8, "hole_mass_mₑ": 0.5, "hole_masses_by_direction_mₑ": {"at 2° from the normal to the bc plane": 0.27, "along b": 0.69, "at 2° from c": 1.2}, "hole_density_of_states_mass_mₑ": 0.87, "effective_density_of_valence_states_at_300_K_per_cm3": 2e+19, "valence_top_at": "Γ", "distance_to_the_next_valence_band_eV": 0.04}, "structure": {"cell": {"a": 8.474, "b": 11.872, "c": 8.479, "beta": 90.29}, "sites": [["Au", "2a", 0, 0, 0], ["Ga", "2a", 0, 0.4861, 0], ["Ga", "2b", 0, 0.0105, 0.5], ["Ga", "2b", 0, 0.4974, 0.5], ["Ga", "4c", 0.2351, 0.2481, 0.2494], ["Te", "4c", 0.0079, 0.6304, 0.2475], ["Te", "4c", 0.0274, 0.1363, 0.7466], ["Te", "4c", 0.2448, 0.868, 0.4825], ["Te", "4c", 0.2492, 0.3596, 0.9846]], "relaxed_in": "r²SCAN+rVV10", "starting_structure": "a guess, made by putting other elements into another crystal's structure, and relaxing or resizing it with learned potentials"}, "ground_state": {"method": "r²SCAN+rVV10", "program": "dft", "energy_above_hull_meV_per_atom": 4, "magnetic_order": "none"}, "notes_on_the_results": {"notes": ["Spin–orbit coupling may invert these bands, which would make these masses false.", "The gap of these bands, 0.22 eV, is well under HSE06's with spin–orbit coupling, 0.40, so a light band's mass is probably too light."], "on_the_method": {"known_error": "These bands' gap is far from HSE06's, which our tests don't cover, and a light band's mass can then be off by a factor of two or more."}}, "run_times": {"this_property": ["r²SCAN+rVV10 single point with band energies, 6 runs (14 atoms, 63 k-points): from 21 s (bands at 44 k-points) to 86 s (bands at 267 k-points) on 16 vCPUs (AMD EPYC), summing to 6.1 min.", "BoltzTraP2, band interpolation and Boltzmann transport (14 atoms, 4 bands, 789 irreducible k-points): 18 s on 4 vCPUs (Intel Xeon).", "Together these used 99 vCPU-minutes."]}}